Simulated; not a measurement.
{"material": "amorphous Si₄₅Ta₄₃Y₁₂ oxide", "family": "silicate, aluminate and oxynitride glasses", "design": {"Al": 0, "Mg": 0, "Sr": 0, "La": 0, "Y": 12, "Sc": 0, "Ta": 43, "Ti": 0, "nitrogen": 0}, "nominal_atomic_percent": {"Si": 14.26, "Ta": 13.63, "Y": 3.8, "O": 68.3}, "method": "One small cell of this glass, which a learned potential quenched from the melt. r²SCAN in the DFT code relaxed the atoms without spin, in a cell whose volume the potential had set, and HSE06 was run on the result. A gap lies between a cell's highest filled and lowest empty levels at Γ, so tail and defect states count. The formation energy is from the elements' crystals and O₂ and N₂ molecules, with no correction. The quench is many orders of magnitude faster than any real melt's, and the glass has no hydrogen or pores, so a deposited film may be denser or lighter. This composition may crystallise or unmix when it is really melted.", "check_against_measurements": "None of these values has been checked against measurements.", "atoms_in_the_cell": {"O": 54, "Si": 11, "Ta": 11, "Y": 3}, "shows_crystalline_order": false, "formation_energy_ev_per_atom": -3.025, "r2scan_gap_ev": 3.647, "hse06_gap_ev": 4.797, "relaxation": {"converged": true, "steps": 18, "energy_change_ev": -0.329, "largest_force_left_ev_per_angstrom": 0.05}, "structure_from_the_learned_potential": {"cubic_cell_side_angstrom": 10.591, "positions_angstrom": {"O": [[8.634, 8.241, 4.559], [9.037, 2.489, 6.13], [5.561, 3.482, 5.038], [2.206, 6.527, 5.254], [9.394, 0.4, 10.5], [2.002, 6.278, 9.695], [2.124, 9.212, 5.14], [0.959, 3.628, 5.969], [1.968, 8.025, 1.565], [4.798, 0.785, 9.518], [5.311, 9.636, 2.152], [9.089, 9.515, 6.772], [6.802, 9.812, 10.298], [5.693, 6.183, 8.217], [7.516, 4.579, 7.197], [7.873, 7.143, 6.88], [6.782, 2.802, 9.362], [3.398, 1.256, 4.14], [2.655, 4.959, 1.787], [2.912, 10.238, 2.375], [0.964, 7.454, 7.527], [10.072, 3.339, 3.975], [7.554, 4.942, 3.793], [4.195, 8.983, 10.457], [9.282, 2.215, 8.598], [2.742, 4.826, 7.492], [4.469, 6.673, 1.057], [5.978, 5.971, 5.555], [0.953, 1.525, 2.752], [5.441, 9.149, 8.2], [6.426, 1.707, 6.819], [10.23, 7.021, 10.103], [3.529, 2.455, 6.645], [5.883, 1.148, 3.939], [9.821, 7.031, 2.736], [4.451, 10.561, 6.22], [0.091, 5.267, 8.069], [0.61, 1.063, 5.333], [10.045, 4.605, 1.917], [0.467, 2.549, 0.354], [5.032, 5.145, 3.148], [0.885, 10.506, 8.671], [6.562, 9.119, 5.83], [3.945, 2.02, 1.311], [3.959, 3.365, 9.117], [6.306, 1.362, 1.185], [3.826, 7.831, 3.591], [1.538, 2.536, 8.457], [4.144, 7.993, 6.254], [0.169, 9.534, 3.445], [8.48, 9.341, 2.145], [10.202, 5.755, 5.186], [5.041, 4.324, 0.589], [8.67, 1.683, 2.065]], "Si": [[4.234, 5.181, 1.766], [2.875, 3.223, 7.886], [5.169, 9.195, 6.63], [9.459, 8.59, 3.222], [0.587, 6.603, 8.905], [5.299, 9.825, 9.639], [3.105, 7.858, 5.019], [6.721, 6.009, 7.018], [10.47, 2.548, 5.417], [8.051, 8.539, 6.06], [5.986, 4.873, 4.394]], "Ta": [[7.924, 0.124, 0.975], [9.367, 5.298, 3.619], [4.667, 0.774, 2.545], [5.223, 2.44, 10.41], [1.125, 5.472, 6.458], [1.698, 0.142, 3.811], [7.753, 2.777, 7.596], [0.202, 1.483, 9.373], [4.923, 1.719, 5.569], [10.23, 2.63, 2.041], [3.755, 8.41, 1.699]], "Y": [[0.941, 6.25, 1.131], [0.572, 9.533, 6.845], [4.073, 5.67, 9.406]]}}, "structure_relaxed_by_dft": {"cubic_cell_side_angstrom": 10.591, "positions_angstrom": {"O": [[8.542, 8.14, 4.507], [9.125, 2.446, 6.247], [5.509, 3.529, 5.092], [2.223, 6.545, 5.246], [9.4, 0.317, 10.361], [1.987, 6.154, 9.684], [2.124, 9.218, 5.176], [1.022, 3.61, 5.88], [1.963, 8.024, 1.466], [4.888, 0.833, 9.527], [5.231, 9.77, 2.121], [9.139, 9.485, 6.662], [6.764, 9.742, 10.35], [5.72, 6.118, 8.174], [7.578, 4.617, 7.0], [7.893, 7.168, 6.908], [6.645, 3.117, 9.142], [3.296, 1.175, 4.308], [2.638, 4.957, 1.791], [2.778, 10.189, 2.461], [0.993, 7.376, 7.514], [9.971, 3.296, 4.017], [7.53, 4.919, 3.791], [4.114, 9.063, 10.466], [9.168, 2.366, 8.753], [2.76, 4.821, 7.437], [4.449, 6.693, 1.083], [5.985, 6.058, 5.511], [1.08, 1.613, 2.866], [5.431, 9.111, 8.248], [6.485, 1.694, 6.802], [10.216, 6.955, 10.048], [3.547, 2.429, 6.744], [5.801, 1.207, 3.954], [9.825, 6.991, 2.72], [4.5, 10.58, 6.289], [0.111, 5.202, 8.0], [0.584, 1.04, 5.363], [10.045, 4.564, 1.95], [0.515, 2.424, 0.396], [4.991, 5.165, 3.171], [0.832, 0.015, 8.643], [6.569, 9.134, 5.857], [4.192, 2.002, 1.397], [3.87, 3.384, 9.203], [6.732, 1.591, 0.776], [3.815, 7.894, 3.585], [1.463, 2.623, 8.435], [4.153, 8.01, 6.264], [0.083, 9.5, 3.485], [8.47, 9.28, 2.089], [10.181, 5.709, 5.192], [5.047, 4.348, 0.615], [8.895, 1.5, 2.106]], "Si": [[4.21, 5.19, 1.77], [2.866, 3.245, 7.93], [5.185, 9.196, 6.67], [9.387, 8.538, 3.19], [0.59, 6.516, 8.886], [5.283, 9.848, 9.666], [3.123, 7.875, 5.027], [6.74, 6.031, 6.97], [10.484, 2.537, 5.434], [8.05, 8.521, 6.025], [5.963, 4.893, 4.406]], "Ta": [[7.983, 0.094, 0.864], [9.339, 5.275, 3.631], [4.461, 0.753, 2.723], [5.336, 2.491, 10.402], [1.162, 5.441, 6.426], [1.591, 0.081, 3.887], [7.728, 2.861, 7.568], [0.138, 1.57, 9.333], [4.93, 1.733, 5.638], [10.322, 2.591, 2.092], [3.724, 8.411, 1.671]], "Y": [[0.915, 6.231, 1.096], [0.591, 9.472, 6.918], [4.112, 5.659, 9.421]]}}, "run_times": ["a learned potential's quench at 7 K/ps in LAMMPS, 4 melts to a run, 4 runs (400 to 401 atoms): 2,789 to 3,239 s each on 4 vCPUs (AMD EPYC, Intel Xeon).", "a learned potential's quench of 6 small cells in LAMMPS (79 atoms): 164 s on 4 vCPUs (AMD EPYC).", "r²SCAN relaxation, 6 runs (79 to 82 atoms): 40 to 211 s each on 16 vCPUs (AMD EPYC, Intel Xeon).", "r²SCAN single point, 6 runs (79 to 82 atoms): 8 to 11 s each on 16 vCPUs (Intel Xeon).", "HSE06 single point, 6 runs (79 to 82 atoms): 23 to 41 s each on 16 vCPUs (Intel Xeon)."]}